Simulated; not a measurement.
{"material": "I-4 Ni₃P(110) on P-3m1 GeSb₄Te₇(0001)", "family": "metals on semiconductors and insulators", "design": {"substrate": "GeSb4Te7", "film": "Ni3P", "fit": 1}, "method": "Our DFT code. r²SCAN+rVV10 with PAW at 480 eV and a dipole correction, on two stoichiometric slabs that meet at one interface, in vacuum. A metal's slab is about 12 Å thick, and another's about 18 to 22 Å, or less in the densest crystals. The learned potential PET-MAD, with D3, thins the strained film, relaxes each slab's far face, and searches the placings of a few stored endings. It moves a magnetic metal, and some other magnets, only as a whole, and those thin as a usual metal does. For up to three pairs of endings, DFT then relaxes up to 6 Å on each side of the interface, with the rest of the film rigid, and the same atoms of each slab alone. The values are those of the pair with the highest work of separation less the cost of its two cuts, which is the potential's less what the bare slabs gain in DFT. Band edges are the unstrained bulk crystals' in HSE06, plus spin–orbit shifts from r²SCAN in VASP where an element is as heavy as Cu (in a magnet, only with Se, Br, Te or I). They are lined up by the atoms' potentials in each slab's middle, and followed to the interface along any field there. Where a metal's carriers enter r²SCAN's own bands, they are read just behind the relaxed atoms. The crystals were relaxed once beforehand in VASP's r²SCAN+rVV10, and PET-MAD ranked their faces.", "check_against_measurements": {"summary": "The barriers were compared with published measurements on 249 pairs, whatever face was measured and with a pair's two barriers related by its measured gap, and were 0.45 eV off for electrons and 0.53 for holes (root mean square), with the largest misses on wide gaps. Their differences between two substrates under one metal beat predicting none, though for electrons only narrowly without the gaps of over 5 eV, but those between two metals on one substrate didn't: they were 0.44 eV off against 0.38, though 70% of those measured at 0.2 eV or more had the right sign. The works were compared with those of 62 pairs, mostly from liquid drops on ceramics or glass and then raised by 28% (the median by which the solid metals' calculated surface energies exceed their liquids' measured surface tensions), and were 0.76 J/m² too high on average, most of all on nitrides, SiC and diamond, and their differences were worse than predicting none (1.04 against 0.54 J/m²). The dipole is unchecked. Where two metals' barriers were calculated to differ by 0.65 eV or more, the measured difference was typically a third of that, so a ranking of metals is the calculation's, and may not hold in real contacts. The 25 electron barriers that were calculated at 0.6 eV or less, with 1.5 eV or more for holes, were 0.5 eV too low on average. About a fifth of the library was added after this comparison: most of its magnets, ordered alloys and semimetals, every crystal of over 24 atoms, and those with Pr, Nd or a noble gas. Eleven electron barriers with those metals, seven of them Cr's, were then 0.77 eV off, or 0.43 without Cr on BN, which was 2.2 eV too low. Three more were stopped unfinished.", "properties": {"electron barrier": {"bar": "missed, with an error in a change of substrate of 0.63 eV, against a bar of 0.40 and 1.31 for predicting no change", "least_change_taken_as_resolved": "0.65 eV"}, "hole barrier": {"bar": "missed, with an error in a change of substrate of 0.80 eV, against a bar of 0.40 and 1.71 for predicting no change", "least_change_taken_as_resolved": "0.8 eV"}}, "failed": {"a barrier's change between two metals on one substrate": "an error of 0.44 eV, against a bar of 0.40 and 0.38 for predicting no change", "work of separation": "an error in a change of 1.04 J/m², against a bar of 0.45 and 0.54 for predicting no change"}}, "known_limit": "Against measurements of liquid metals on crystals with a gap, this method's works of separation did worse than predicting no change. They are those of ideal, clean faces, and can be many times the measured ones, above all on diamond, SiC and nitrides.", "no_result": "The band edges of bulk GeSb₄Te₇ couldn't be calculated, so no DFT was run on the interface. The electrons did not reach self-consistency.", "run_times": ["structure search with the learned potential PET-MAD and D3 (156 atoms): 166 s on 16 vCPUs (AMD EPYC).", "r²SCAN+rVV10 potentials and edges of a bulk crystal in our DFT code (12 atoms): 17 s on 16 vCPUs (AMD EPYC).", "HSE06 band edges of a bulk crystal in our DFT code (12 atoms): 36 s on 16 vCPUs (AMD EPYC).", "a step, with no result: 393 s on 16 vCPUs (AMD EPYC)."]}